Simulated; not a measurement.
{"formula": "Li2MgPd4Al", "space_group": "R-3m", "property": "plasma frequency and Fermi velocity", "method": {"name": "r²SCAN", "program": "The DFT code and BoltzTraP2 26.3.1", "known_error": "In our tests on 28 metals, its plasma frequencies missed the measured ones by 13% in the median and were mostly too high, most of all in the magnets Fe and FeSn, at 1.7 and 2.6 times the measured."}, "notes": ["BoltzTraP2 interpolated the bands from 512 irreducible k-points. The sums over the Fermi surface are at 300 K, without spin–orbit coupling. The plasma frequency is Drude's, unscreened. All electrons are taken to have one mean free path λ, which isn't calculated. Correlations that make electrons heavier are left out."], "values": {"plasma_frequency_eV": 5.66, "rms_fermi_velocity_1e5_m_per_s": 6.92, "resistivity_times_mean_free_path_1e-16_ohm_m2": 13.2, "lowest_plasma_frequency_eV": 5.63, "highest_plasma_frequency_eV": 5.7, "resistivity_times_mean_free_path_along_best_axis_1e-16_ohm_m2": 13.1, "resistivity_times_mean_free_path_along_worst_axis_1e-16_ohm_m2": 13.4}, "structure": {"cell": {"a": 4.278, "c": 20.958}, "sites": [["Li", "6c", 0, 0, 0.2507], ["Mg", "3a", 0, 0, 0], ["Pd", "6c", 0, 0, 0.1282], ["Pd", "6c", 0, 0, 0.3786], ["Al", "3b", 0, 0, 0.5]], "relaxed_in": "r²SCAN", "starting_structure": "a guess, made by putting other elements into another crystal's structure, and relaxing or resizing it with learned potentials"}, "ground_state": {"method": "r²SCAN", "program": "dft", "energy_above_hull_meV_per_atom": 0, "magnetic_order": "none"}, "notes_on_the_results": {"notes": ["The plasma frequency is 5.63 eV in the ab plane and 5.70 along c, with a root mean square of 5.66. On their own k-mesh, these sums have 0.35 states per eV and atom at the Fermi level.", "The resistivity times λ is 13.1 × 10⁻¹⁶ Ω m² in the ab plane and 13.4 along c, with a harmonic mean of 13.2."]}, "run_times": {"this_property": ["r²SCAN single point with band energies (8 atoms, 500 k-points, bands at 98 k-points): 24 s on 4 vCPUs (AMD EPYC).", "r²SCAN single point with band energies, 4 runs (8 atoms, 500 k-points): from 6 s to 8 s (both of those: bands at 320 k-points) on 16 vCPUs (Intel Xeon), summing to 28 s.", "BoltzTraP2, band interpolation and Boltzmann transport, 3 runs (8 atoms, 4 bands): from 9 s (98 irreducible k-points) to 10 s (512 irreducible k-points) on 4 vCPUs (AMD EPYC), summing to 29 s.", "Together these used 11 vCPU-minutes."]}}